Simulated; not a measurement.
{"formula": "Ba2ZnGa3", "space_group": "Cm", "property": "plasma frequency and Fermi velocity", "method": {"name": "r²SCAN", "program": "The DFT code and BoltzTraP2 26.3.1", "known_error": "In our tests on 28 metals, its plasma frequencies missed the measured ones by 13% in the median and were mostly too high, most of all in the magnets Fe and FeSn, at 1.7 and 2.6 times the measured."}, "notes": ["BoltzTraP2 interpolated the bands from 2858 irreducible k-points. The sums over the Fermi surface are at 300 K, without spin–orbit coupling. The plasma frequency is Drude's, unscreened. All electrons are taken to have one mean free path λ, which isn't calculated. Correlations that make electrons heavier are left out."], "structure": {"cell": {"a": 11.366, "b": 4.863, "c": 7.763, "beta": 133.77}, "sites": [["Ba", "2a", 0, 0, 0], ["Ba", "2a", 0.5035, 0, 0.3792], ["Zn", "2a", 0.1711, 0, 0.7734], ["Ga", "2a", 0.3285, 0, 0.6071], ["Ga", "2a", 0.675, 0, 0.953], ["Ga", "2a", 0.8275, 0, 0.4203]], "relaxed_in": "r²SCAN", "starting_structure": "a guess, made by putting other elements into another crystal's structure, and relaxing or resizing it with learned potentials"}, "values": {"plasma_frequency_eV": 3.19, "rms_fermi_velocity_1e5_m_per_s": 4.46, "resistivity_times_mean_free_path_1e-16_ohm_m2": 23.0, "lowest_plasma_frequency_eV": 2.96, "highest_plasma_frequency_eV": 3.33, "resistivity_times_mean_free_path_along_best_axis_1e-16_ohm_m2": 20.7, "resistivity_times_mean_free_path_along_worst_axis_1e-16_ohm_m2": 27.6}, "ground_state": {"method": "r²SCAN", "program": "dft", "energy_above_hull_meV_per_atom": 41, "magnetic_order": "none"}, "notes_on_the_results": {"notes": ["The plasma frequency is 3.33 eV at 14° from the normal to the bc plane, 3.26 along b and 2.96 at 14° from c, with a root mean square of 3.19. On their own k-mesh, these sums have 0.51 states per eV and atom at the Fermi level.", "The resistivity times λ is 20.7 × 10⁻¹⁶ Ω m² at 14° from the normal to the bc plane, 21.7 along b and 27.6 at 14° from c, with a harmonic mean of 23.0."]}, "run_times": {"this_property": ["r²SCAN single point with band energies (6 atoms, 288 k-points, bands at 143 k-points): 29 s on 4 vCPUs (AMD EPYC).", "r²SCAN single point with band energies, 6 runs (6 atoms, 288 k-points): from 16 s (bands at 320 k-points) to 46 s (bands at 2,858 k-points) on 16 vCPUs (AMD EPYC), summing to 2.3 min.", "BoltzTraP2, band interpolation and Boltzmann transport, 4 runs (6 atoms, 4 bands): from 4 s (143 irreducible k-points) to 60 s (2,858 irreducible k-points) on 4 vCPUs (AMD EPYC), summing to 80 s.", "Together these used 44 vCPU-minutes."]}}